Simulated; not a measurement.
{"series": "Re at the Σ9 (114)[1-10] symmetric tilt boundary of bcc metals", "what_changes": "the host", "about": "These values are gathered from the members' own records, and the series may have further members that aren't given here. A pair of members is compared in the methods that have both. The methods disagree on it if two put it in opposite orders, each by more than any stated margin, and it's otherwise too close to tell if one is within that margin. Signs are counted likewise. A percentage is null where the mean size is within the margin. Agreement between methods doesn't show that they're right.", "quantities": [{"quantity": "segregation energy, in eV: the guest's lowest form at the boundary less its lowest in the bulk, so negative where it's bound", "methods_and_checks": ["r²SCAN relaxations, from a learned potential's search, with the other methods as single points on those structures, scaled to their own lattices. They're at 0 K, with one guest in a small periodic cell. In our tests on 14 cases in metals, twice the area moved the lowest segregation energy by 0.04 eV on average (6% of the mean size, and at most 0.20 eV), and the change in the work of separation by 0.05 eV on average (5% of the mean size, and at most 0.39 eV). Harder searches on other potentials found a form over 0.05 eV lower, in the bulk or at the boundary, in none of 40 random cases, and on the faces in 1 of 40. This sort missed its lab check, of segregation energies in metals. Differences between guests' enthalpies in one metal were off by 0.43 eV, or 139% of their measured size. The median of three of our higher-energy boundaries stood for a polycrystal. Ours is the lowest site's energy at 0 K, while a measurement is made hot, and averages over many sites."], "members": [{"member": "Mo", "r²SCAN": -0.56, "PBEsol": -0.53, "RPBE": -0.53}, {"member": "W", "r²SCAN": -0.77, "PBEsol": -0.73, "RPBE": -0.73}], "agreement": {"margin": 0.05, "all methods": {"on_each_member's_sign": {"agree": 2, "disagree": 0}, "on_each_pair's_order": {"agree": 1, "disagree": 0}}, "PBEsol against r²SCAN": {"on_each_member's_sign": {"agree": 2, "disagree": 0}, "on_each_pair's_order": {"agree": 1, "disagree": 0}, "mean_difference": 0.035, "mean_absolute_difference_as_percent_of_the_mean_size": 5.3, "mean_absolute_difference_in_changes_between_members_as_percent_of_their_mean_size": 4.8}, "RPBE against r²SCAN": {"on_each_member's_sign": {"agree": 2, "disagree": 0}, "on_each_pair's_order": {"agree": 1, "disagree": 0}, "mean_difference": 0.035, "mean_absolute_difference_as_percent_of_the_mean_size": 5.3, "mean_absolute_difference_in_changes_between_members_as_percent_of_their_mean_size": 4.8}}}, {"quantity": "change in the ideal work of separation, in eV for each guest, when the boundary is parted into two free faces, with the guest in its lowest form on or just under either face", "methods_and_checks": ["r²SCAN relaxations, from a learned potential's search, with the other methods as single points on those structures, scaled to their own lattices. They're at 0 K, with one guest in a small periodic cell. In our tests on 14 cases in metals, twice the area moved the lowest segregation energy by 0.04 eV on average (6% of the mean size, and at most 0.20 eV), and the change in the work of separation by 0.05 eV on average (5% of the mean size, and at most 0.39 eV). Harder searches on other potentials found a form over 0.05 eV lower, in the bulk or at the boundary, in none of 40 random cases, and on the faces in 1 of 40. This sort passed its lab check, of the sign of a guest's effect on cohesion in metals. Most of those measurements are loose, and the size of the change is unchecked."], "members": [{"member": "Mo", "r²SCAN": 0.44, "PBEsol": 0.42, "RPBE": 0.42}, {"member": "W", "r²SCAN": 0.34, "PBEsol": 0.33, "RPBE": 0.29}], "agreement": {"margin": 0.05, "all methods": {"on_each_member's_sign": {"agree": 2, "disagree": 0}, "on_each_pair's_order": {"agree": 1, "disagree": 0}}, "PBEsol against r²SCAN": {"on_each_member's_sign": {"agree": 2, "disagree": 0}, "on_each_pair's_order": {"agree": 1, "disagree": 0}, "mean_difference": -0.015, "mean_absolute_difference_as_percent_of_the_mean_size": 3.8, "mean_absolute_difference_in_changes_between_members_as_percent_of_their_mean_size": 10.0}, "RPBE against r²SCAN": {"on_each_member's_sign": {"agree": 2, "disagree": 0}, "on_each_pair's_order": {"agree": 1, "disagree": 0}, "mean_difference": -0.035, "mean_absolute_difference_as_percent_of_the_mean_size": 9.0, "mean_absolute_difference_in_changes_between_members_as_percent_of_their_mean_size": 30.0}}}]}